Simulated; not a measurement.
{"material": "amorphous As₅₂Te₄₈", "family": "chalcogenide glasses", "design": {"Ge": 0, "As": 52, "Sb": 0, "Si": 0, "Ga": 0, "chalcogens": {"Te": 100}}, "nominal_atomic_percent": {"As": 52, "Te": 48.0}, "method": "One small cell of this glass, which a learned potential quenched from the melt. r²SCAN-D3 in the DFT code relaxed the atoms without spin, in a cell whose volume the potential had set, and HSE06 was run on the result. A gap lies between a cell's highest filled and lowest empty levels at Γ. The gap without tail states leaves about four orbitals per hundred atoms out of each band. The formation energy is from the elements' crystals, with no correction. The quench is many orders of magnitude faster than any real melt's, and the glass has no hydrogen or pores, so a deposited film may be denser or lighter. This composition may crystallise or unmix when it is really melted. In tests r²SCAN-D3 lowered the potential's resting cells by 20 to 75 meV/atom, so the potential's structures are approximate.", "check_against_measurements": "None of these values has been checked against measurements.", "atoms_in_the_cell": {"As": 42, "Te": 39}, "shows_crystalline_order": false, "formation_energy_ev_per_atom": 0.114, "r2scan_gap_ev": 0.583, "r2scan_gap_without_tail_states_ev": 1.119, "hse06_gap_ev": 0.843, "hse06_gap_without_tail_states_ev": 1.47, "relaxation": {"converged": true, "steps": 27, "energy_change_ev": -3.687, "largest_force_left_ev_per_angstrom": 0.056}, "structure_from_the_learned_potential": {"cubic_cell_side_angstrom": 13.644, "positions_angstrom": {"As": [[3.818, 4.479, 2.518], [1.702, 12.09, 6.336], [12.183, 5.949, 12.413], [8.082, 10.045, 4.776], [1.512, 4.132, 1.546], [10.056, 12.773, 10.934], [10.629, 1.868, 3.171], [11.375, 7.83, 11.001], [4.105, 9.968, 5.465], [9.071, 12.362, 4.768], [9.966, 8.429, 13.0], [5.737, 8.606, 12.044], [8.64, 1.146, 1.852], [3.306, 0.116, 0.551], [9.209, 9.488, 2.626], [9.971, 5.603, 3.982], [7.694, 12.704, 10.154], [6.463, 7.401, 8.365], [10.597, 1.064, 9.45], [10.66, 11.488, 3.048], [1.838, 8.91, 5.023], [2.878, 1.389, 10.452], [5.102, 12.399, 13.06], [13.455, 4.726, 10.542], [5.289, 9.441, 2.221], [4.026, 11.289, 3.346], [3.058, 7.103, 3.878], [2.581, 10.259, 12.787], [2.115, 5.141, 11.343], [13.11, 2.661, 11.893], [10.931, 10.904, 9.54], [3.611, 11.787, 11.116], [11.058, 4.19, 2.202], [3.272, 3.746, 9.591], [0.654, 9.096, 11.668], [7.3, 13.221, 3.267], [3.823, 0.739, 4.661], [9.681, 8.847, 6.271], [3.551, 13.618, 7.019], [5.447, 8.163, 4.348], [2.712, 2.144, 12.781], [3.226, 8.194, 1.645]], "Te": [[8.721, 10.112, 8.381], [5.55, 11.95, 7.032], [9.36, 2.724, 5.592], [11.497, 12.616, 7.481], [11.947, 3.315, 6.586], [8.134, 1.072, 8.504], [1.28, 3.925, 7.898], [5.385, 2.469, 1.746], [1.493, 10.536, 2.977], [7.818, 5.336, 7.27], [7.97, 10.013, 12.339], [10.043, 6.16, 9.382], [1.236, 11.103, 8.738], [4.093, 6.556, 7.511], [0.508, 5.834, 3.265], [7.698, 5.874, 2.693], [6.728, 0.599, 12.142], [13.522, 0.319, 5.84], [11.207, 7.819, 3.158], [11.781, 10.317, 13.283], [2.714, 3.125, 5.235], [0.294, 0.903, 10.103], [10.467, 2.666, 11.678], [11.809, 6.092, 7.237], [5.115, 10.025, 9.88], [6.355, 1.499, 4.854], [0.886, 1.956, 2.944], [2.185, 7.49, 10.104], [13.409, 8.818, 7.902], [0.414, 7.309, 13.617], [11.983, 10.16, 5.751], [5.108, 3.3, 12.698], [12.499, 0.752, 1.369], [4.503, 6.143, 0.526], [9.826, 12.662, 0.755], [8.985, 4.503, 0.603], [5.317, 4.431, 6.117], [1.15, 12.35, 13.512], [6.473, 6.411, 10.816]]}}, "structure_relaxed_by_dft": {"cubic_cell_side_angstrom": 13.644, "positions_angstrom": {"As": [[3.942, 4.451, 2.842], [1.88, 11.883, 6.682], [12.018, 6.257, 12.007], [7.996, 10.184, 4.196], [1.507, 4.346, 1.998], [9.977, 12.752, 10.273], [10.738, 2.115, 2.852], [11.653, 8.157, 10.5], [3.864, 9.825, 5.804], [9.059, 12.425, 4.302], [10.458, 8.896, 12.555], [6.332, 8.641, 12.085], [8.652, 1.459, 1.612], [3.651, 0.027, 0.745], [9.198, 9.646, 2.084], [9.997, 5.383, 4.038], [7.618, 12.833, 9.456], [6.528, 7.456, 8.231], [10.521, 1.419, 9.434], [10.585, 11.686, 2.444], [1.271, 7.833, 5.014], [2.452, 1.187, 10.693], [5.224, 12.33, 12.961], [13.366, 4.785, 10.516], [4.987, 9.564, 2.45], [3.346, 11.031, 3.688], [3.43, 6.885, 4.192], [2.638, 10.06, 13.169], [1.877, 4.908, 11.656], [12.785, 3.027, 12.236], [11.046, 11.54, 8.351], [3.507, 11.538, 11.377], [10.842, 4.432, 1.88], [2.977, 3.521, 9.879], [0.634, 9.094, 12.028], [7.33, 13.381, 2.846], [3.661, 0.647, 5.104], [9.275, 8.798, 5.781], [3.828, 13.33, 7.39], [5.435, 8.326, 4.606], [2.677, 1.892, 13.047], [3.22, 7.946, 1.931]], "Te": [[8.837, 10.194, 7.941], [5.631, 11.55, 6.661], [9.186, 3.166, 5.366], [11.552, 13.299, 6.331], [11.631, 3.283, 6.77], [8.018, 1.701, 8.651], [1.107, 3.914, 8.061], [5.477, 2.54, 1.726], [1.006, 9.873, 3.293], [7.994, 5.623, 6.922], [8.376, 10.332, 11.816], [10.013, 6.433, 9.246], [0.829, 10.465, 8.684], [4.337, 6.363, 7.37], [0.203, 5.635, 4.0], [7.549, 5.901, 3.149], [6.338, 0.525, 11.363], [0.363, 0.224, 7.48], [11.253, 8.16, 2.85], [12.239, 10.847, 12.749], [2.857, 3.14, 5.735], [13.488, 0.872, 10.933], [10.23, 2.726, 11.697], [11.795, 6.0, 7.053], [5.157, 9.94, 10.082], [6.207, 1.409, 4.627], [0.88, 1.997, 2.987], [2.941, 7.185, 10.805], [1.409, 7.763, 8.495], [0.17, 7.152, 0.077], [11.697, 9.547, 5.217], [4.912, 3.172, 12.655], [12.539, 0.957, 1.278], [4.784, 6.109, 0.893], [9.701, 13.079, 0.354], [8.588, 5.16, 0.657], [5.641, 3.983, 6.642], [1.454, 12.135, 0.624], [6.937, 6.502, 10.701]]}}, "run_times": ["a learned potential's quench at 0.5 K/ps in LAMMPS, 4 melts to a run, 4 runs (400 atoms): 5,755 to 6,341 s each on 4 vCPUs (AMD EPYC).", "a learned potential's quench of 6 small cells in LAMMPS (81 atoms): 213 s on 4 vCPUs (AMD EPYC).", "r²SCAN-D3 relaxation, 6 runs (80 to 81 atoms): 143 to 924 s each on 16 vCPUs (AMD EPYC, Intel Xeon).", "r²SCAN-D3 single point, 6 runs (80 to 81 atoms): 12 to 24 s each on 16 vCPUs (Intel Xeon).", "HSE06 single point, 6 runs (80 to 81 atoms): 33 to 65 s each on 16 vCPUs (AMD EPYC, Intel Xeon)."]}